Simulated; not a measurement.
{"series": "Local modes of an atom on a site of P in zinc-blende GaP", "what_changes": "the atom, with its charge", "about": "These values are gathered from the members' own records, and the series may have further members that aren't given here. A pair of members is compared in the methods that have both. The methods disagree on it if two put it in opposite orders, each by more than any stated margin, and it's otherwise too close to tell if one is within that margin. Signs are counted likewise. A percentage is null where the mean size is within the margin. Agreement between methods doesn't show that they're right.", "quantities": [{"quantity": "the harmonic wavenumber of the highest local vibrational mode of the defect's light atoms and their neighbours, in cm⁻¹", "methods_and_checks": ["Plane-wave PAW DFT in VASP, by finite displacements, in cells of 64 to 224 sites. Each method relaxes the defect itself, on one fixed lattice. A mode counts as local only outside the host's phonon bands, so a defect with none may still vibrate faster than one whose mode lies in a gap between them. Another method's value is for the mode that is highest in r²SCAN, though it may not be that method's own highest. It's r²SCAN's value times their ratio, which may be from a smaller cell or fewer k-points. A small v is a vacancy. For modes of heavier atoms, r²SCAN passed a check against 45 measured lines in semiconductors, with none in an oxide. It found no mode for one. Its harmonic values of the rest were 2.0% off on average and 9% at worst, and its changes between defects in one host were 8% off, with the right sign in 269 of the 270 that were over 3%. HSE06 was about 2% off, and PBEsol and RPBE 3 to 4% too low."], "members": [{"member": "N_P(0)", "note": "In r²SCAN it lies 20% above the host's phonon bands. The light atom with the largest share is N (91%), which is nearest to Ga at 2.07 Å and Ga at 2.07 Å.", "r²SCAN": 479.0, "HSE06": 486.0, "PBEsol": 463.0, "RPBE": 469.0}, {"member": "O_P(+1)", "note": "In r²SCAN it lies 4% above the host's phonon bands, but so near them that the longest longitudinal optical waves, which the cell lacks, may reach it. The light atom with the largest share is O (60%), which is nearest to Ga at 2.03 Å and Ga at 2.03 Å.", "r²SCAN": 414.0, "HSE06": 423.0, "PBEsol": 400.0}, {"member": "O_P(-1)", "note": "In r²SCAN it lies 35% above the host's phonon bands. The light atom with the largest share is O (90%), which is nearest to Ga at 1.92 Å and Ga at 1.92 Å.", "r²SCAN": 539.0, "HSE06": 538.0, "PBEsol": 510.0, "RPBE": 513.0}, {"member": "O_P(0)", "note": "In r²SCAN it lies 3% above the host's phonon bands, but so near them that the longest longitudinal optical waves, which the cell lacks, may reach it. The light atom with the largest share is O (77%), which is nearest to Ga at 2.01 Å and Ga at 2.01 Å.", "r²SCAN": 409.0, "HSE06": 403.0}], "agreement": {"margin": 10.0, "all methods": {"on_each_member's_sign": {"agree": 4, "disagree": 0}, "on_each_pair's_order": {"agree": 5, "disagree": 0, "too_close_to_tell": 1}}, "HSE06 against r²SCAN": {"on_each_member's_sign": {"agree": 4, "disagree": 0}, "on_each_pair's_order": {"agree": 5, "disagree": 0, "too_close_to_tell": 1}, "mean_difference": 2.25, "mean_absolute_difference_as_percent_of_the_mean_size": 1.2, "mean_absolute_difference_in_changes_between_members_as_percent_of_their_mean_size": 11.6}, "PBEsol against r²SCAN": {"on_each_member's_sign": {"agree": 3, "disagree": 0}, "on_each_pair's_order": {"agree": 3, "disagree": 0}, "mean_difference": -19.7, "mean_absolute_difference_as_percent_of_the_mean_size": 4.1, "mean_absolute_difference_in_changes_between_members_as_percent_of_their_mean_size": 12.0}, "RPBE against r²SCAN": {"on_each_member's_sign": {"agree": 2, "disagree": 0}, "on_each_pair's_order": {"agree": 1, "disagree": 0}, "mean_difference": -18.0, "mean_absolute_difference_as_percent_of_the_mean_size": 3.5, "mean_absolute_difference_in_changes_between_members_as_percent_of_their_mean_size": 26.7}}}]}